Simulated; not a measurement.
{"formula": "CsSr2BiO5", "space_group": "Immm", "property": "band gap", "method": {"name": "HSE06, without phonons or spin–orbit coupling, but for the values that name the coupling", "program": "dft", "known_error": "In our tests on 150 semiconductors to which it gave 1 to 4 eV, HSE06 missed the measured gap by 0.3 eV on average, and was up to about 1 eV too narrow in ionic ones."}, "notes": ["The change that spin–orbit coupling makes to the gap is from HSE06 made self-consistent with it.", "Coordinates of k are in the reciprocal axes of the conventional cell."], "values": {"band_gap_eV": 2.77, "gap_type": "indirect", "valence_top_at": "zone-boundary point k = (0.5, 0, 0.5)", "conduction_bottom_at": "Γ", "least_direct_gap_eV": 2.87, "least_direct_gap_at": "Γ", "band_gap_with_spin_orbit_eV": 2.81, "least_direct_gap_with_spin_orbit_eV": 2.91}, "structure": {"cell": {"a": 4.277, "b": 6.462, "c": 11.492}, "sites": [["Cs", "2a", 0, 0, 0], ["Sr", "4j", 0.5, 0, 0.2765], ["Bi", "2c", 0.5, 0.5, 0], ["O", "2d", 0.5, 0, 0.5], ["O", "8l", 0, 0.2145, 0.3622]], "relaxed_in": "r²SCAN", "starting_structure": "a guess, made by putting other elements into another crystal's structure, and relaxing or resizing it with learned potentials"}, "ground_state": {"method": "r²SCAN", "program": "dft", "energy_above_hull_meV_per_atom": 0, "band_gap_eV": 1.78, "band_gap_with_spin_orbit_eV": 1.82, "magnetic_order": "none"}, "run_times": {"this_property": ["HSE06 single point with band energies, 2 runs (9 atoms, bands at 1 k-point): 7 s (32 k-points) and 18 s (72 k-points) on 16 vCPUs.", "HSE06+SOC single point with band energies (9 atoms, 32 k-points, bands at 1 k-point): 31 s on 16 vCPUs (AMD EPYC).", "Together these used 15 vCPU-minutes."]}}